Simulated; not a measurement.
{"series": "Selective deposition: MoCl₅ [molybdenum pentachloride] on a layer of AcOH [acetic acid] on each surface", "what_changes": "the surface", "about": "These values are gathered from the members' own records, and the series may have further members that aren't given here. A pair of members is compared in the methods that have both. The methods disagree on it if two put it in opposite orders, each by more than any stated margin, and it's otherwise too close to tell if one is within that margin. Signs are counted likewise. A percentage is null where the mean size is within the margin. Agreement between methods doesn't show that they're right.", "quantities": [{"quantity": "the whole precursor's adsorption energy on the full layer, in eV", "methods_and_checks": ["Plane-wave PAW DFT on slabs in the DFT code. Learned potentials proposed the structures, r²SCAN+rVV10 converged them, and any other method is a single point on those. Energies have no zero-point terms. Each member has the fastest of its searched reactions, by transition-state theory at 250 °C and 10 Pa, so the sort can change along the series. A product can fall back until its by-product leaves, or until a further step uses it up, which is assumed to take a second. An H atom that splits off an arriving molecule on a metal is assumed not to return. The layer is one packing in a small periodic cell, on an ideal slab, and a missing molecule repeats in every cell. A real layer has a range of gaps, and boundaries and dirt, and can spread aside to make room. A co-reactant can also change it, as by hydrolysing a silane's remaining ligands. So these numbers don't say whether a real film grows. No barrier in a layer has been checked against a measurement. Forty cases on layers were searched again, from another seed and with twice the effort. In r²SCAN+rVV10, 76 bound states moved by 0.06 eV on average (5% of the binding), and three were lower by 0.2 to 0.9 eV. 126 reactions' tops moved by 0.15 eV (13% of their mean distance from the gas's level): 12 were lower by 0.2 to 1.3 eV, and 14 higher by 0.2 to 1.0. So the fastest rate at 250 °C moved over a hundredfold on 17 of 75 faces. Both searches share their potentials and their rules for sites, and can miss the same path. These are calculated steps on ideal slabs, and no forecast of whether or where a film grows, even where the methods agree. A rule that we built on such steps called 22 of 50 published cases of selective deposition rightly (44%), where always saying “no selectivity” gets 25."], "members": [{"member": "Cu₂O(100) with 5.6 bridging OH per nm² (a model of copper's native oxide)", "r²SCAN+rVV10": -0.95, "rev-vdW-DF2": -0.6, "optB88-vdW": -0.88, "HSE06-D3(BJ)": -0.76}, {"member": "a disordered RuO₂ layer on Ru(0001), with 3.8 OH per nm² (a model of ruthenium's native oxide)", "r²SCAN+rVV10": -1.52, "rev-vdW-DF2": -1.1, "optB88-vdW": -1.37}, {"member": "amorphous Al₂O₃ with 7.2 OH per nm²", "r²SCAN+rVV10": -1.28, "optB88-vdW": -1.24, "HSE06-D3(BJ)": -1.22}, {"member": "amorphous MoO₃ with 4.1 OH per nm² (a model of molybdenum's native oxide)", "r²SCAN+rVV10": -1.07, "rev-vdW-DF2": -0.98, "optB88-vdW": -1.2}, {"member": "amorphous SiO₂ with 4.1 OH per nm²", "r²SCAN+rVV10": -1.18, "rev-vdW-DF2": -0.99, "optB88-vdW": -1.22, "HSE06-D3(BJ)": -1.16}, {"member": "amorphous Si₃N₄ with 4.3 NH₂ and 4.3 NH per nm²", "r²SCAN+rVV10": -0.86, "rev-vdW-DF2": -0.73, "optB88-vdW": -0.89, "HSE06-D3(BJ)": -0.87}, {"member": "amorphous WO₃ with 4.1 OH per nm² (a model of tungsten's native oxide)", "r²SCAN+rVV10": -1.13, "rev-vdW-DF2": -0.97, "optB88-vdW": -1.22, "HSE06-D3(BJ)": -1.31}, {"member": "bare C54-TiSi₂(001)", "r²SCAN+rVV10": -1.81, "rev-vdW-DF2": -1.58, "optB88-vdW": -1.67}, {"member": "bare Co(0001)", "note": "It's held by a transfer of charge, with no bond, and so this depends on its coverage.", "r²SCAN+rVV10": -1.79, "rev-vdW-DF2": -1.33, "optB88-vdW": -1.52}, {"member": "bare Cu(111)", "note": "It's held by a transfer of charge, with no bond, and so this depends on its coverage.", "r²SCAN+rVV10": -1.3, "rev-vdW-DF2": -0.99, "optB88-vdW": -1.18}, {"member": "bare Mo(110)", "r²SCAN+rVV10": -2.48, "rev-vdW-DF2": -1.78, "optB88-vdW": -2.01}, {"member": "bare Pt(111)", "note": "It's held by a transfer of charge, with no bond, and so this depends on its coverage.", "r²SCAN+rVV10": -1.54, "rev-vdW-DF2": -1.17, "optB88-vdW": -1.36}, {"member": "bare Ru(0001)", "note": "It's held by a transfer of charge, with no bond, and so this depends on its coverage.", "r²SCAN+rVV10": -1.66, "rev-vdW-DF2": -1.35, "optB88-vdW": -1.56}, {"member": "bare TiN(100)", "note": "It's held by a transfer of charge, with no bond, and so this depends on its coverage.", "r²SCAN+rVV10": -2.05, "rev-vdW-DF2": -1.46, "optB88-vdW": -1.73}, {"member": "bare W(110)", "note": "It's held by a transfer of charge, with no bond, and so this depends on its coverage.", "r²SCAN+rVV10": -1.84, "rev-vdW-DF2": -1.46, "optB88-vdW": -1.68}, {"member": "bare cubic TaN(100), distorted", "note": "It's held by a transfer of charge, with no bond, and so this depends on its coverage. Our TaN(100) has only three planes, which may be too few. ", "r²SCAN+rVV10": -2.45, "rev-vdW-DF2": -1.88, "optB88-vdW": -2.14}, {"member": "methylated amorphous SiO₂ (a model of SiOCH), with 2.8 Si–CH₃ and 1.4 OH per nm²", "r²SCAN+rVV10": -0.5, "rev-vdW-DF2": -0.45, "optB88-vdW": -0.65, "HSE06-D3(BJ)": -0.66}, {"member": "wurtzite CoO(0001) with 5.7 bridging OH per nm² (a model of cobalt's native oxide)", "note": "It's held by a transfer of charge, with no bond, and so this depends on its coverage. On the cobalt oxide, rev-vdW-DF2 and optB88-vdW nearly close the slab's gap (to 0.1 and 0.2 eV, against 0.9 in r²SCAN+rVV10 and 2.6 in HSE06-D3(BJ)), so their values there deserve less trust. For two layers' loss by heat they put the products 0.4 to 1.1 eV (18 to 36%) below r²SCAN+rVV10's, where HSE06-D3(BJ) put them 0.3 eV above.", "r²SCAN+rVV10": -0.95, "rev-vdW-DF2": -0.93, "optB88-vdW": -1.11, "HSE06-D3(BJ)": -0.47}]}, {"quantity": "the energy of the fastest reaction's top on the full layer, from the reactants, in eV"}, {"quantity": "the whole precursor's adsorption energy on the layer with one molecule missing, in eV", "methods_and_checks": ["Plane-wave PAW DFT on slabs in the DFT code. Learned potentials proposed the structures, r²SCAN+rVV10 converged them, and any other method is a single point on those. Energies have no zero-point terms. Each member has the fastest of its searched reactions, by transition-state theory at 250 °C and 10 Pa, so the sort can change along the series. A product can fall back until its by-product leaves, or until a further step uses it up, which is assumed to take a second. An H atom that splits off an arriving molecule on a metal is assumed not to return. The layer is one packing in a small periodic cell, on an ideal slab, and a missing molecule repeats in every cell. A real layer has a range of gaps, and boundaries and dirt, and can spread aside to make room. A co-reactant can also change it, as by hydrolysing a silane's remaining ligands. So these numbers don't say whether a real film grows. No barrier in a layer has been checked against a measurement. Forty cases on layers were searched again, from another seed and with twice the effort. In r²SCAN+rVV10, 76 bound states moved by 0.06 eV on average (5% of the binding), and three were lower by 0.2 to 0.9 eV. 126 reactions' tops moved by 0.15 eV (13% of their mean distance from the gas's level): 12 were lower by 0.2 to 1.3 eV, and 14 higher by 0.2 to 1.0. So the fastest rate at 250 °C moved over a hundredfold on 17 of 75 faces. Both searches share their potentials and their rules for sites, and can miss the same path. These are calculated steps on ideal slabs, and no forecast of whether or where a film grows, even where the methods agree. A rule that we built on such steps called 22 of 50 published cases of selective deposition rightly (44%), where always saying “no selectivity” gets 25."], "members": [{"member": "Cu₂O(100) with 5.6 bridging OH per nm² (a model of copper's native oxide)", "r²SCAN+rVV10": -1.89, "rev-vdW-DF2": -0.75, "optB88-vdW": -1.07, "HSE06-D3(BJ)": -1.52}, {"member": "a disordered RuO₂ layer on Ru(0001), with 3.8 OH per nm² (a model of ruthenium's native oxide)", "r²SCAN+rVV10": -1.98, "rev-vdW-DF2": -1.6, "optB88-vdW": -1.84}, {"member": "amorphous Al₂O₃ with 7.2 OH per nm²", "r²SCAN+rVV10": -1.26, "rev-vdW-DF2": -1.02, "optB88-vdW": -1.31, "HSE06-D3(BJ)": -1.33}, {"member": "amorphous MoO₃ with 4.1 OH per nm² (a model of molybdenum's native oxide)", "r²SCAN+rVV10": -0.98, "rev-vdW-DF2": -0.9, "optB88-vdW": -1.1, "HSE06-D3(BJ)": -0.87}, {"member": "amorphous SiO₂ with 4.1 OH per nm²", "r²SCAN+rVV10": -1.14, "optB88-vdW": -1.15, "HSE06-D3(BJ)": -1.1}, {"member": "amorphous Si₃N₄ with 4.3 NH₂ and 4.3 NH per nm²", "r²SCAN+rVV10": -1.32, "rev-vdW-DF2": -1.14, "optB88-vdW": -1.4, "HSE06-D3(BJ)": -1.32}, {"member": "amorphous WO₃ with 4.1 OH per nm² (a model of tungsten's native oxide)", "r²SCAN+rVV10": -1.09, "optB88-vdW": -1.15, "HSE06-D3(BJ)": -1.21}, {"member": "bare C54-TiSi₂(001)", "r²SCAN+rVV10": -4.09, "rev-vdW-DF2": -3.77, "optB88-vdW": -3.85}, {"member": "bare Co(0001)", "note": "It binds more strongly beyond a barrier to its entry. It's held by a transfer of charge, with no bond, and so this depends on its coverage.", "r²SCAN+rVV10": -1.91, "rev-vdW-DF2": -1.48, "optB88-vdW": -1.72}, {"member": "bare Cu(111)", "note": "It binds more strongly beyond a barrier to its entry. It's held by a transfer of charge, with no bond, and so this depends on its coverage.", "r²SCAN+rVV10": -1.54, "rev-vdW-DF2": -1.13, "optB88-vdW": -1.35}, {"member": "bare Mo(110)", "r²SCAN+rVV10": -4.06, "rev-vdW-DF2": -3.1, "optB88-vdW": -3.27}, {"member": "bare Pt(111)", "note": "It's held by a transfer of charge, with no bond, and so this depends on its coverage.", "r²SCAN+rVV10": -1.64, "rev-vdW-DF2": -1.26, "optB88-vdW": -1.46}, {"member": "bare Ru(0001)", "note": "It's held by a transfer of charge, with no bond, and so this depends on its coverage.", "r²SCAN+rVV10": -1.88, "rev-vdW-DF2": -1.49, "optB88-vdW": -1.73}, {"member": "bare TiN(100)", "r²SCAN+rVV10": -3.75, "rev-vdW-DF2": -2.8, "optB88-vdW": -3.2}, {"member": "bare W(110)", "note": "It's held by a transfer of charge, with no bond, and so this depends on its coverage.", "r²SCAN+rVV10": -2.07, "rev-vdW-DF2": -1.67, "optB88-vdW": -1.88}, {"member": "bare cubic TaN(100), distorted", "note": "Our TaN(100) has only three planes, which may be too few. ", "r²SCAN+rVV10": -5.13, "rev-vdW-DF2": -4.17, "optB88-vdW": -4.54}, {"member": "wurtzite CoO(0001) with 5.7 bridging OH per nm² (a model of cobalt's native oxide)", "note": "It binds more strongly beyond a barrier to its entry. On the cobalt oxide, rev-vdW-DF2 and optB88-vdW nearly close the slab's gap (to 0.1 and 0.2 eV, against 0.9 in r²SCAN+rVV10 and 2.6 in HSE06-D3(BJ)), so their values there deserve less trust. For two layers' loss by heat they put the products 0.4 to 1.1 eV (18 to 36%) below r²SCAN+rVV10's, where HSE06-D3(BJ) put them 0.3 eV above.", "r²SCAN+rVV10": -1.49, "rev-vdW-DF2": -1.23, "optB88-vdW": -1.51, "HSE06-D3(BJ)": -0.78}]}, {"quantity": "the energy of the fastest reaction's top on the layer with one molecule missing, from the reactants, in eV"}]}